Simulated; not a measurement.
{"material": "Pm-3m MgPd(110) on Pbca PdS₂(001)", "family": "metals on semiconductors and insulators", "design": {"substrate": "PdS2", "film": "MgPd", "fit": 1}, "method": "One abrupt interface between two stoichiometric slabs in vacuum, at 0 K, with the film strained to the substrate. Indices are on the axes of each space group's standard setting. Each crystal was relaxed beforehand in r²SCAN+rVV10 in VASP. The learned potential PET-MAD ranked its faces and endings, and with D3 chose the arrangement, and but for magnetic metals and some other magnets set the film's thinning and inner displacements and each slab's far face, which DFT holds as they are. r²SCAN+rVV10 in our DFT code (PAW, 480 eV, dipole correction) relaxed up to 6 Å on each side of the interface, and the same atoms of each slab alone, for up to three pairs of endings. The values are those of the pair with the highest work of separation less the cost of its two cuts, which is the potential's less what the bare slabs gain in DFT. Band edges are those of the unstrained bulk crystals in HSE06, plus any spin–orbit shift from r²SCAN in VASP, lined up by the atoms' potentials in each slab's middle, and followed to the interface along any field there.", "check_against_measurements": {"summary": "The barriers were compared with published measurements on 249 pairs, whatever face was measured and with a pair's two barriers related by its measured gap, and were 0.45 eV off for electrons and 0.53 for holes (root mean square), with the largest misses on wide gaps. Their differences between two substrates under one metal beat predicting none, though for electrons only narrowly without the gaps of over 5 eV, but those between two metals on one substrate didn't: they were 0.44 eV off against 0.38, though 70% of those measured at 0.2 eV or more had the right sign. The works were compared with those of 62 pairs, mostly from liquid drops on ceramics or glass and then raised by 28% (the median by which the solid metals' calculated surface energies exceed their liquids' measured surface tensions), and were 0.76 J/m² too high on average, most of all on nitrides, SiC and diamond, and their differences were worse than predicting none (1.04 against 0.54 J/m²). The dipole is unchecked. Where two metals' barriers were calculated to differ by 0.65 eV or more, the measured difference was typically a third of that, so a ranking of metals is the calculation's, and may not hold in real contacts. The 25 electron barriers that were calculated at 0.6 eV or less, with 1.5 eV or more for holes, were 0.5 eV too low on average. About a fifth of the library was added after this comparison: most of its magnets, ordered alloys and semimetals, every crystal of over 24 atoms, and those with Pr, Nd or a noble gas. Eleven electron barriers with those metals, seven of them Cr's, were then 0.77 eV off, or 0.43 without Cr on BN, which was 2.2 eV too low. Three more were stopped unfinished.", "properties": {"electron barrier": {"bar": "missed, with an error in a change of substrate of 0.63 eV, against a bar of 0.40 and 1.31 for predicting no change", "least_change_taken_as_resolved": "0.65 eV"}, "hole barrier": {"bar": "missed, with an error in a change of substrate of 0.80 eV, against a bar of 0.40 and 1.71 for predicting no change", "least_change_taken_as_resolved": "0.8 eV"}}, "failed": {"a barrier's change between two metals on one substrate": "an error of 0.44 eV, against a bar of 0.40 and 0.38 for predicting no change", "work of separation": "an error in a change of 1.04 J/m², against a bar of 0.45 and 0.54 for predicting no change"}}, "known_limit": "Against measurements of liquid metals on crystals with a gap, this method's works of separation did worse than predicting no change. They are those of ideal, clean faces, and can be many times the measured ones, above all on diamond, SiC and nitrides.", "warnings": ["Nothing tests how far the two crystals would react in time, or whether this interface could be grown. Other faces, endings or oxygen contents can give very different values."], "caution": "Some of these results are doubtful; see the notes after them.", "substrate": {"formula": "PdS2", "space_group": "Pbca", "lattice_lengths_A": [5.48, 5.559, 7.543], "face": "(001)", "cells_in_the_ending": 1, "outer_planes_before_relaxing": "S₂, Pd₂ at 0.6 Å, S₂ at 1.2 Å", "on_the_relaxed_bare_face": "each element's outermost atom lies at a depth of 0.0 Å for S and 0.7 Å for Pd", "hse06_gap_eV": 0.91, "r2scan_rvv10_gap_without_spin_orbit_coupling_eV": 0.12, "spin_orbit_coupling_included": true, "bare_ionisation_energy_eV": 5.36, "bare_electron_affinity_eV": 4.45}, "film": {"formula": "MgPd", "space_group": "Pm-3m", "lattice_lengths_A": [3.142, 3.142, 3.142], "face": "(110)", "cells_in_the_ending": 1, "outer_planes_before_relaxing": "MgPd, MgPd at 2.2 Å", "on_the_relaxed_bare_face": "each element's outermost atom lies at a depth of 0.0 Å for Mg and 0.3 Å for Pd", "note": "The lattice lengths are the unstrained crystal's, and the bare levels the strained film's.", "bare_work_function_eV": 4.29}, "fit": "9 cells of MgPd(110) on 4 of PdS₂(001), with [1-1-2] along [110], in 121.8 Å² and 252 atoms; the film is strained by +1.5% and −4.5% in the plane and +1.2% along its normal", "values": {"electron_barrier_eV": 0.28, "hole_barrier_eV": 0.63, "work_of_separation_J_per_m2": 0.99, "shortest_distance_across_A": 2.37, "interface_dipole_eV": -0.44}, "standard_errors": {"electron_barrier_eV": 0.2, "hole_barrier_eV": 0.2, "interface_dipole_eV": 0.2}, "definitions": {"electron_barrier_eV": "The substrate's conduction edge less the Fermi level.", "hole_barrier_eV": "The Fermi level less the substrate's valence edge.", "work_of_separation_J_per_m2": "The energy to part the interface into two relaxed slabs, with the film still strained.", "shortest_distance_across_A": "The shortest distance between an atom of the substrate and one of the film.", "interface_dipole_eV": "How far joining raises the film's levels against the substrate's, from where a common vacuum level puts them.", "standard_errors": "Rough allowances for tied endings, a field in a slab, charge in r²SCAN's bands or a semimetal's gap on the k-mesh. They aren't statistical, and leave out the method's own error."}, "search": ["the learned potential PET-MAD, with D3's dispersion, relaxed 32 placings, and has a work of separation of 1.28 J/m² for this one", "PdS₂ ends, before relaxing and in one cell of its face, in S₂, Pd₂ at 0.6 Å, S₂ at 1.2 Å", "MgPd ends, before relaxing and in one cell of its face, in MgPd, MgPd at 2.2 Å"], "other_endings": [], "bonding": "shortest distance across 2.37 Å (Pd–S, the film's atom first); contacts within 1.17 times their covalent radii and 0.7 Å of both atoms' shortest: Pd–S 4.1 per nm² at 2.37–2.56 Å, Mg–S 4.9 per nm² at 2.51–2.83 Å, Mg–Pd 5.7 per nm² at 2.87–3.28 Å, Pd–Pd 3.3 per nm² at 2.97–3.17 Å", "structure": {"cell_A": [[5.48, 5.559, 0.0], [-10.96, 11.118, 0.0], [0.0, 0.0, 48.0]], "symbols": "S S Pd Pd S S S S Pd Pd S S S S Pd Pd S S S S Pd Pd S S S S Pd Pd S S S S Pd Pd S S S S Pd Pd S S S S Pd Pd S S S S Pd Pd S S S S Pd Pd S S S S Pd Pd S S S S Pd Pd S S S S Pd Pd S S S S Pd Pd S S S S Pd Pd S S S S Pd Pd S S S S Pd Pd S S S S Pd Pd S S S S Pd Pd S S S S Pd Pd S S S S Pd Pd S S S S Pd Pd S S S S Pd Pd S S S S Pd Pd S S Mg Pd Mg Pd Mg Pd Mg Pd Mg Pd Mg Pd Mg Pd Mg Pd Mg Pd Mg Pd Mg Pd Mg Pd Mg Pd Mg Pd Mg Pd Mg Pd Mg Pd Mg Pd Mg Pd Mg Pd Mg Pd Mg Pd Mg Pd Mg Pd Mg Pd Mg Pd Mg Pd Mg Pd Mg Pd Mg Pd Mg Pd Mg Pd Mg Pd Mg Pd Mg Pd Mg Pd Mg Pd Mg Pd Mg Pd Mg Pd Mg Pd Mg Pd Mg Pd Mg Pd Mg Pd Mg Pd Mg Pd Mg Pd Mg Pd Mg Pd Mg Pd Mg Pd Mg Pd Mg Pd", "substrate_atoms": 144, "positions_from_the_learned_potential_A": [[-0.57, 10.48, 7.25], [-2.17, 7.71, 7.25], [-2.73, 5.54, 7.9], [-5.49, 8.32, 7.9], [-4.9, 6.16, 8.48], [-3.32, 8.94, 8.48], [-2.16, 6.17, 10.99], [-0.58, 8.95, 10.99], [-5.48, 5.56, 11.6], [-2.74, 8.34, 11.6], [-3.31, 10.51, 12.22], [-4.91, 7.73, 12.22], [-0.57, 10.51, 14.75], [-2.17, 7.73, 14.75], [-2.74, 5.56, 15.37], [-5.48, 8.34, 15.37], [-4.91, 6.17, 15.99], [-3.31, 8.95, 15.99], [-2.17, 6.17, 18.52], [-0.57, 8.95, 18.52], [-5.48, 5.56, 19.14], [-2.74, 8.34, 19.14], [-3.31, 10.51, 19.76], [-4.91, 7.73, 19.76], [-0.57, 10.51, 22.3], [-2.17, 7.73, 22.3], [-2.74, 5.56, 22.9], [-5.48, 8.34, 22.9], [-4.9, 6.18, 23.52], [-3.32, 8.96, 23.53], [-2.11, 6.31, 25.93], [-0.56, 9.08, 25.94], [-5.49, 5.7, 26.52], [-2.7, 8.45, 26.57], [-3.3, 10.6, 27.07], [-4.85, 7.83, 27.25], [-6.05, 10.48, 7.25], [-2.17, 13.27, 7.25], [-2.73, 11.1, 7.9], [-5.49, 13.88, 7.9], [-4.9, 11.71, 8.48], [-8.8, 8.94, 8.48], [-2.16, 11.73, 10.99], [-6.06, 8.95, 10.99], [-5.48, 11.12, 11.6], [-2.74, 13.9, 11.6], [-8.79, 10.51, 12.22], [-4.91, 13.29, 12.22], [-6.05, 10.51, 14.75], [-2.17, 13.29, 14.75], [-2.74, 11.12, 15.37], [-5.48, 13.9, 15.37], [-4.91, 11.73, 15.99], [-8.79, 8.95, 15.99], [-2.17, 11.73, 18.52], [-6.05, 8.95, 18.52], [-5.48, 11.12, 19.14], [-2.74, 13.9, 19.14], [-8.79, 10.51, 19.76], [-4.91, 13.29, 19.76], [-6.05, 10.51, 22.3], [-2.17, 13.29, 22.3], [-2.74, 11.12, 22.9], [-5.48, 13.9, 22.91], [-4.9, 11.74, 23.53], [-8.8, 8.95, 23.54], [-2.17, 11.96, 25.99], [-6.11, 9.09, 26.09], [-5.5, 11.22, 26.7], [-8.21, 8.48, 26.9], [-8.8, 10.74, 27.36], [-4.94, 13.37, 27.41], [-6.05, 16.04, 7.25], [-7.65, 13.27, 7.25], [-8.21, 11.1, 7.9], [-0.01, 2.76, 7.9], [0.58, 0.6, 8.48], [2.16, 3.38, 8.48], [-7.64, 11.73, 10.99], [-6.06, 14.51, 10.99], [0.0, 0.0, 11.6], [2.74, 2.78, 11.6], [2.17, 4.95, 12.22], [0.57, 2.17, 12.22], [-6.05, 16.06, 14.75], [-7.65, 13.29, 14.75], [-8.22, 11.12, 15.37], [0.0, 2.78, 15.37], [0.57, 0.61, 15.99], [2.17, 3.39, 15.99], [-7.65, 11.73, 18.52], [-6.05, 14.51, 18.52], [0.0, 0.0, 19.14], [2.74, 2.78, 19.14], [2.17, 4.95, 19.76], [0.57, 2.17, 19.76], [-6.05, 16.06, 22.3], [-7.65, 13.29, 22.3], [-8.22, 11.12, 22.91], [-0.0, 2.78, 22.91], [0.58, 0.62, 23.53], [2.16, 3.4, 23.52], [-7.63, 11.81, 25.93], [-5.99, 14.61, 26.04], [-0.03, 0.1, 26.7], [2.78, 2.9, 26.44], [2.13, 4.98, 27.27], [0.62, 2.29, 26.99], [-0.57, 4.93, 7.25], [3.31, 7.71, 7.25], [2.75, 5.54, 7.9], [-0.01, 8.32, 7.9], [0.58, 6.16, 8.48], [-3.32, 3.38, 8.48], [3.32, 6.17, 10.99], [-0.58, 3.39, 10.99], [0.0, 5.56, 11.6], [2.74, 8.34, 11.6], [-3.31, 4.95, 12.22], [0.57, 7.73, 12.22], [-0.57, 4.95, 14.75], [3.31, 7.73, 14.75], [2.74, 5.56, 15.37], [-0.0, 8.34, 15.37], [0.57, 6.17, 15.99], [-3.31, 3.39, 15.99], [3.31, 6.17, 18.52], [-0.57, 3.39, 18.52], [0.0, 5.56, 19.14], [2.74, 8.34, 19.14], [-3.31, 4.95, 19.76], [0.57, 7.73, 19.76], [-0.57, 4.95, 22.3], [3.31, 7.73, 22.3], [2.74, 5.56, 22.9], [0.0, 8.34, 22.9], [0.58, 6.18, 23.53], [-3.32, 3.39, 23.53], [3.31, 6.31, 26.12], [-0.62, 3.57, 25.94], [-0.02, 5.69, 26.73], [-2.7, 2.9, 26.76], [-3.33, 5.12, 27.17], [0.58, 7.93, 27.31], [-6.56, 7.71, 40.75], [-2.29, 10.79, 40.49], [-0.77, 11.1, 38.37], [-2.6, 12.95, 38.41], [-6.56, 7.71, 36.17], [-2.29, 10.79, 36.17], [-0.77, 11.1, 33.93], [-2.59, 12.96, 33.96], [-6.53, 7.71, 31.77], [-2.26, 10.81, 31.67], [-0.79, 11.1, 29.24], [-2.52, 12.99, 29.69], [-3.51, 8.32, 40.75], [-4.73, 5.85, 40.49], [-3.21, 6.16, 38.37], [-5.03, 8.01, 38.41], [-3.51, 8.32, 36.17], [-4.73, 5.85, 36.17], [-3.23, 6.15, 33.92], [-5.03, 8.02, 33.97], [-3.52, 8.33, 31.76], [-4.76, 5.82, 31.62], [-3.21, 6.17, 29.46], [-5.03, 8.02, 29.59], [-4.12, 12.65, 40.75], [-5.34, 10.18, 40.49], [-3.82, 10.48, 38.37], [-5.64, 12.34, 38.41], [-4.12, 12.65, 36.17], [-5.34, 10.18, 36.17], [-3.81, 10.49, 33.91], [-5.64, 12.34, 33.95], [-4.12, 12.65, 31.76], [-5.37, 10.18, 31.64], [-3.81, 10.53, 29.51], [-5.67, 12.33, 29.59], [-10.21, 11.41, 40.75], [-5.94, 14.5, 40.49], [-4.42, 14.81, 38.37], [4.71, 5.54, 38.41], [-10.21, 11.41, 36.17], [-5.95, 14.5, 36.17], [-4.43, 14.81, 33.92], [4.71, 5.55, 33.96], [-10.2, 11.42, 31.76], [-5.97, 14.49, 31.67], [-4.4, 14.8, 29.52], [4.74, 5.54, 29.66], [-7.16, 12.03, 40.75], [-8.38, 9.56, 40.49], [-6.86, 9.87, 38.37], [-8.69, 11.72, 38.41], [-7.17, 12.03, 36.17], [-8.38, 9.56, 36.17], [-6.85, 9.87, 33.94], [-8.68, 11.72, 33.96], [-7.17, 12.03, 31.74], [-8.35, 9.57, 31.71], [-6.83, 9.87, 29.2], [-8.68, 11.71, 29.58], [3.19, 5.23, 40.75], [1.97, 2.76, 40.49], [-7.47, 14.19, 38.37], [1.66, 4.92, 38.41], [3.19, 5.24, 36.17], [1.97, 2.77, 36.17], [-7.47, 14.19, 33.93], [1.66, 4.92, 33.95], [3.2, 5.23, 31.76], [2.0, 2.77, 31.62], [-7.45, 14.2, 29.22], [1.71, 4.97, 29.6], [-2.9, 4.0, 40.75], [1.36, 7.09, 40.49], [2.88, 7.4, 38.37], [1.06, 9.25, 38.41], [-2.9, 4.0, 36.17], [1.36, 7.09, 36.17], [2.88, 7.39, 33.93], [1.05, 9.24, 33.94], [-2.93, 3.98, 31.72], [1.36, 7.06, 31.68], [2.92, 7.38, 29.36], [0.98, 9.17, 29.56], [0.14, 4.62, 40.75], [-1.07, 2.15, 40.49], [0.45, 2.45, 38.37], [-1.38, 4.31, 38.41], [0.14, 4.62, 36.17], [-1.08, 2.15, 36.17], [0.45, 2.46, 33.91], [-1.39, 4.3, 33.94], [0.13, 4.59, 31.73], [-1.1, 2.14, 31.68], [0.44, 2.48, 29.46], [-1.41, 4.28, 29.59], [-0.47, 8.94, 40.75], [-1.68, 6.47, 40.49], [-0.16, 6.78, 38.37], [-1.99, 8.63, 38.41], [-0.47, 8.94, 36.17], [-1.69, 6.47, 36.17], [-0.17, 6.77, 33.93], [-1.99, 8.63, 33.96], [-0.48, 8.91, 31.74], [-1.71, 6.45, 31.7], [-0.24, 6.7, 29.46], [-2.02, 8.62, 29.63]], "relaxed_positions_A": [[-0.57, 10.48, 7.25], [-2.17, 7.71, 7.25], [-2.73, 5.54, 7.9], [-5.49, 8.32, 7.9], [-4.9, 6.16, 8.48], [-3.32, 8.94, 8.48], [-2.16, 6.17, 10.99], [-0.58, 8.95, 10.99], [-5.48, 5.56, 11.6], [-2.74, 8.34, 11.6], [-3.31, 10.51, 12.22], [-4.91, 7.73, 12.22], [-0.57, 10.51, 14.75], [-2.17, 7.73, 14.75], [-2.74, 5.56, 15.37], [-5.48, 8.34, 15.37], [-4.91, 6.17, 15.99], [-3.31, 8.95, 15.99], [-2.17, 6.17, 18.52], [-0.57, 8.95, 18.52], [-5.48, 5.56, 19.14], [-2.74, 8.34, 19.14], [-3.31, 10.51, 19.76], [-4.91, 7.73, 19.76], [-0.57, 10.51, 22.3], [-2.17, 7.73, 22.3], [-2.74, 5.56, 22.93], [-5.48, 8.34, 22.91], [-4.91, 6.17, 23.54], [-3.32, 8.96, 23.53], [-2.1, 6.34, 25.86], [-0.54, 9.07, 25.93], [-5.48, 5.71, 26.47], [-2.7, 8.45, 26.55], [-3.32, 10.6, 27.02], [-4.88, 7.85, 27.22], [-6.05, 10.48, 7.25], [-2.17, 13.27, 7.25], [-2.73, 11.1, 7.9], [-5.49, 13.88, 7.9], [-4.9, 11.71, 8.48], [-8.8, 8.94, 8.48], [-2.16, 11.73, 10.99], [-6.06, 8.95, 10.99], [-5.48, 11.12, 11.6], [-2.74, 13.9, 11.6], [-8.79, 10.51, 12.22], [-4.91, 13.29, 12.22], [-6.05, 10.51, 14.75], [-2.17, 13.29, 14.75], [-2.74, 11.12, 15.37], [-5.48, 13.9, 15.37], [-4.91, 11.73, 15.99], [-8.79, 8.95, 15.99], [-2.17, 11.73, 18.52], [-6.05, 8.95, 18.52], [-5.48, 11.12, 19.14], [-2.74, 13.9, 19.14], [-8.79, 10.51, 19.76], [-4.91, 13.29, 19.76], [-6.05, 10.51, 22.3], [-2.17, 13.29, 22.3], [-2.74, 11.12, 22.91], [-5.48, 13.9, 22.92], [-4.9, 11.73, 23.53], [-8.79, 8.95, 23.54], [-2.18, 11.96, 25.97], [-6.14, 9.12, 26.05], [-5.5, 11.25, 26.61], [-8.23, 8.46, 26.92], [-8.75, 10.77, 27.36], [-4.98, 13.39, 27.42], [-6.05, 16.04, 7.25], [-7.65, 13.27, 7.25], [-8.21, 11.1, 7.9], [-0.01, 2.76, 7.9], [0.58, 0.6, 8.48], [2.16, 3.38, 8.48], [-7.64, 11.73, 10.99], [-6.06, 14.51, 10.99], [0.0, 0.0, 11.6], [2.74, 2.78, 11.6], [2.17, 4.95, 12.22], [0.57, 2.17, 12.22], [-6.05, 16.06, 14.75], [-7.65, 13.29, 14.75], [-8.22, 11.12, 15.37], [0.0, 2.78, 15.37], [0.57, 0.61, 15.99], [2.17, 3.39, 15.99], [-7.65, 11.73, 18.52], [-6.05, 14.51, 18.52], [0.0, 0.0, 19.14], [2.74, 2.78, 19.14], [2.17, 4.95, 19.76], [0.57, 2.17, 19.76], [-6.05, 16.06, 22.3], [-7.65, 13.29, 22.3], [-8.22, 11.12, 22.92], [-0.0, 2.78, 22.92], [0.57, 0.61, 23.54], [2.17, 3.4, 23.53], [-7.64, 11.85, 25.82], [-5.99, 14.63, 25.98], [0.0, 0.09, 26.72], [2.77, 2.92, 26.37], [2.13, 4.99, 27.29], [0.62, 2.3, 26.96], [-0.57, 4.93, 7.25], [3.31, 7.71, 7.25], [2.75, 5.54, 7.9], [-0.01, 8.32, 7.9], [0.58, 6.16, 8.48], [-3.32, 3.38, 8.48], [3.32, 6.17, 10.99], [-0.58, 3.39, 10.99], [0.0, 5.56, 11.6], [2.74, 8.34, 11.6], [-3.31, 4.95, 12.22], [0.57, 7.73, 12.22], [-0.57, 4.95, 14.75], [3.31, 7.73, 14.75], [2.74, 5.56, 15.37], [0.0, 8.34, 15.37], [0.57, 6.17, 15.99], [-3.31, 3.39, 15.99], [3.31, 6.17, 18.52], [-0.57, 3.39, 18.52], [0.0, 5.56, 19.14], [2.74, 8.34, 19.14], [-3.31, 4.95, 19.76], [0.57, 7.73, 19.76], [-0.57, 4.95, 22.3], [3.31, 7.73, 22.3], [2.74, 5.56, 22.91], [-0.0, 8.34, 22.92], [0.58, 6.17, 23.53], [-3.31, 3.39, 23.53], [3.34, 6.3, 26.14], [-0.62, 3.56, 25.89], [0.01, 5.69, 26.67], [-2.71, 2.9, 26.74], [-3.3, 5.15, 27.11], [0.57, 7.95, 27.34], [-6.56, 7.68, 40.81], [-2.29, 10.77, 40.55], [-0.77, 11.08, 38.43], [-2.6, 12.93, 38.47], [-6.56, 7.69, 36.23], [-2.29, 10.77, 36.23], [-0.77, 11.08, 33.96], [-2.59, 12.94, 34.0], [-6.53, 7.7, 31.78], [-2.26, 10.79, 31.68], [-0.77, 11.08, 29.27], [-2.54, 12.97, 29.69], [-3.51, 8.3, 40.81], [-4.73, 5.83, 40.55], [-3.21, 6.14, 38.43], [-5.03, 7.99, 38.47], [-3.51, 8.3, 36.23], [-4.73, 5.83, 36.23], [-3.22, 6.13, 33.95], [-5.03, 8.0, 34.0], [-3.51, 8.32, 31.78], [-4.76, 5.8, 31.64], [-3.22, 6.14, 29.45], [-5.02, 8.03, 29.58], [-4.12, 12.63, 40.81], [-5.34, 10.15, 40.55], [-3.82, 10.46, 38.43], [-5.64, 12.32, 38.47], [-4.12, 12.63, 36.23], [-5.34, 10.16, 36.23], [-3.81, 10.47, 33.94], [-5.64, 12.32, 33.99], [-4.12, 12.63, 31.78], [-5.36, 10.17, 31.66], [-3.79, 10.52, 29.5], [-5.67, 12.31, 29.58], [-10.21, 11.39, 40.81], [-5.95, 14.48, 40.55], [-4.42, 14.79, 38.43], [4.71, 5.52, 38.47], [-10.21, 11.39, 36.23], [-5.95, 14.48, 36.23], [-4.42, 14.79, 33.96], [4.71, 5.53, 34.01], [-10.19, 11.41, 31.79], [-5.96, 14.48, 31.7], [-4.41, 14.78, 29.52], [4.76, 5.54, 29.66], [-7.16, 12.01, 40.81], [-8.38, 9.54, 40.55], [-6.86, 9.84, 38.43], [-8.69, 11.7, 38.47], [-7.17, 12.01, 36.23], [-8.38, 9.54, 36.23], [-6.85, 9.86, 33.97], [-8.68, 11.72, 34.0], [-7.17, 12.02, 31.76], [-8.35, 9.56, 31.71], [-6.84, 9.85, 29.25], [-8.69, 11.7, 29.59], [3.19, 5.21, 40.81], [1.97, 2.74, 40.55], [-7.47, 14.17, 38.43], [1.66, 4.9, 38.47], [3.19, 5.21, 36.23], [1.97, 2.74, 36.23], [-7.47, 14.18, 33.96], [1.66, 4.9, 33.99], [3.21, 5.22, 31.78], [2.0, 2.76, 31.65], [-7.47, 14.18, 29.28], [1.72, 4.97, 29.62], [-2.9, 3.98, 40.81], [1.36, 7.07, 40.55], [2.88, 7.37, 38.43], [1.06, 9.23, 38.47], [-2.9, 3.98, 36.23], [1.36, 7.07, 36.23], [2.88, 7.38, 33.97], [1.04, 9.22, 33.99], [-2.93, 3.96, 31.75], [1.36, 7.05, 31.71], [2.92, 7.37, 29.4], [0.98, 9.13, 29.58], [0.14, 4.6, 40.81], [-1.07, 2.13, 40.55], [0.45, 2.43, 38.43], [-1.38, 4.29, 38.47], [0.14, 4.6, 36.23], [-1.08, 2.13, 36.23], [0.45, 2.44, 33.95], [-1.39, 4.28, 33.98], [0.12, 4.59, 31.76], [-1.09, 2.13, 31.7], [0.44, 2.48, 29.46], [-1.43, 4.25, 29.61], [-0.47, 8.92, 40.81], [-1.68, 6.45, 40.55], [-0.16, 6.76, 38.43], [-1.99, 8.61, 38.47], [-0.47, 8.92, 36.23], [-1.69, 6.45, 36.23], [-0.18, 6.75, 33.96], [-2.0, 8.61, 34.0], [-0.49, 8.9, 31.76], [-1.72, 6.43, 31.72], [-0.25, 6.67, 29.46], [-2.02, 8.6, 29.62]], "largest_force_eV_per_A": 0.056}, "notes_on_the_results": {"warnings": ["The Fermi level has reached r²SCAN's own conduction band, whose carriers hold it back, so the barriers are less sure. The edges are read just behind the relaxed atoms."]}, "run_times": ["structure search with the learned potential PET-MAD and D3 (252 atoms): 268 s on 16 vCPUs (Intel Xeon).", "r²SCAN+rVV10 potentials and edges of a bulk crystal in our DFT code (12 atoms): 5 s on 16 vCPUs (AMD EPYC).", "HSE06 band edges of a bulk crystal in our DFT code (12 atoms): 8 s on 16 vCPUs (AMD EPYC).", "r²SCAN+rVV10 relaxation of a slab in our DFT code, 3 runs (108 to 252 atoms): 99 to 1,240 s each on 16 vCPUs (AMD EPYC, Intel Xeon).", "r²SCAN+rVV10 single point of a slab in our DFT code, 3 runs (108 to 252 atoms): 138 to 564 s each on 16 vCPUs (AMD EPYC, Intel Xeon)."]}